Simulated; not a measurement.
{"property": "local vibrational modes of a defect", "host": "polar orthorhombic HfO₂", "formula": "HfO2", "defect": "Si on a site of Hf paired with a vacancy of O", "symbol": "Si_Hf–v_O", "charge": "+1", "space_group_of_the_host": "Pca2_1", "series": ["Local modes of Si on a site of Hf paired with another defect, in polar orthorhombic HfO₂", "Local modes of Si_Hf–v_O in polar orthorhombic HfO₂, by charge", "Local modes of Si_Hf–v_O(+1) across hosts"], "method": "Every value is calculated by DFT, and not measured, in the plane-wave PAW program VASP 6.6.1, and is in the meta-GGA r²SCAN unless it's under another method's name. The cell has 96 sites, on the lattice of r²SCAN in our DFT code, with one mean-value k-point, a cutoff of 500 eV and the PAW files Hf_sv_GW, O_GW_new and Si. Its charge has a uniform background, and its forces no correction for that. Each run began with a rough one in PBEsol, from neutral atoms, whose mismatch in charge can set off a BRMIX warning there. The form and spin that it starts from were the lowest at this charge in HSE06, in a search of many sites, shapes and spins in our DFT code, on an earlier build, in which this charge is stable for some Fermi levels. That leaves out states whose carrier spreads into the host's bands. Such a search misses a lower form in about 4% of cases. r²SCAN relaxed that start, and moved the light atom (Si#1) by ±0.02 Å along three axes. The other force constants began as the perfect supercell's in r²SCAN, with guessed springs for new bonds. Those that a local mode needs were then calculated, by further moves along it, until at least 95% of it lay along calculated moves. That analysis is by our own code. To compare methods, the screened hybrid HSE06 and the GGAs PBEsol and RPBE were each set to relax the defect in that cell, and to move one light atom there along its stiffest axis. All keep that one lattice. Each method's own would change its values. There is no dispersion term, spin–orbit coupling, temperature or zero-point expansion of the lattice.", "lab_check": "For modes of heavier atoms, r²SCAN passed a check against 45 measured lines in semiconductors, with none in an oxide. It found no mode for one. Its harmonic values of the rest were 2.0% off on average and 9% at worst, and its changes between defects in one host were 8% off, with the right sign in 269 of the 270 that were over 3%. HSE06 was about 2% off, and PBEsol and RPBE 3 to 4% too low. Over both H and heavier atoms, 45 isotope shifts were 4.6% off. Most of the measured lines were read in abstracts, reviews and tables, and no mode in a gap of the host's bands was among them.", "known_error": "In 95 defects in oxides, nitrides and other crystals with wide gaps, a cell of about twice this size changed local modes by 0.5% on average and 2.6% at most, but for one that relaxed otherwise. A 2×2×2 k-mesh changed those of about 120 defects by 0.2% on average and 3% at most. Harder PAW files at 950 eV changed 115 defects' modes by 0.5% on average and 7% at most. Moving every atom changed three defects' by at most 0.2%. A mode near a band's edge can count as local in one cell and not in another, and one can be missed if it's weakly localised, above all in a gap, or if it lies mostly on a displaced neighbour. Under 1,000 cm⁻¹ HSE06's values, which come from its forces, are now and then rough. ", "definitions": "A local mode here lies outside the perfect crystal's phonon bands (over 1% above their top, or in a gap and 2.5% clear of them), and has at least 30% of its kinetic energy on the light atoms and their neighbours. The defect's other atoms may have modes of their own, which are given apart, and only where they were calculated and lie over 2% above the bands. The point group is that of the atoms within about 3 Å of the defect, to 0.05 Å. Modes that it makes degenerate are given as one, at their mean, since the cell's shape and its k-points can split them, and can lower the point group too. Wavenumbers are harmonic unless they're called anharmonic, and are for each element's commonest isotope. Whether a mode shows in infrared absorption or Raman scattering isn't calculated. A light atom's force constants and own wavenumbers are with every other atom held, along its three principal axes, and aren't lines of a spectrum. Its quartiles are those of the wavenumbers among which its kinetic energy along that axis is shared once all atoms move. Inside the host's bands these are rough, since they rest mostly on the perfect crystal's force constants, and are no sharp lines. A small v is a vacancy.", "structure_in_r²SCAN": {"shape": "One Si lies on a 7-fold site of Hf, with 6 O at 1.74 to 2.18 Å. A 4-fold site of O is empty, 2.48 Å from the Si. Of the host's other atoms, these have drawn apart: Hf–O from 2.24 to 3.01 Å.", "point_group": "C1", "atoms_Å": {"Si#1": "0.000 0.000 0.000", "O#2": "-0.956 1.256 -0.737", "O#3": "0.335 -1.116 -1.332", "O#4": "0.352 0.771 1.578", "O#5": "1.552 0.776 -0.652", "O#6": "-1.326 -1.050 0.784", "O#7": "1.160 -1.493 1.078", "Hf#8": "-2.800 -2.544 -0.120", "Hf#9": "-3.164 -0.182 -2.640"}, "largest_force_left_eV/Å": 0.009}, "electrons_in_r²SCAN": {"net_spin_μB": 1, "moments_in_the_atoms'_spheres_μB": {"Hf#8": 0.29, "Hf#9": 0.17}, "least_gap_within_one_spin_at_the_k_point_eV": 2.29, "energies_of_other_net_spins_above_it_unrelaxed_eV": {"3 μB": 4.93}}, "top_of_the_host's_phonon_bands_in_r²SCAN": "786 cm⁻¹, from the force constants of a perfect cell of 144 sites. Those lack the long-range field of the longest longitudinal optical waves, which may lie higher, or in a gap. Without that field a gap among the optical bands can also close, and a mode in it then isn't listed.", "local_modes": "In r²SCAN none was found about Si#1, whose motion is shared among the host's own modes, or only weakly localised.", "light_atoms_in_r²SCAN": [{"atom": "Si#1", "neighbours_Å": {"O#2": 1.742, "O#3": 1.769, "O#4": 1.791, "O#5": 1.854, "O#6": 1.865, "O#7": 2.176}, "principal_axes": [{"axis": "-0.06 0.57 0.82", "force_constant_eV/Å²": 27.3, "own_wavenumber_cm⁻¹": 516, "quartiles_cm⁻¹": [380, 510, 600]}, {"axis": "-0.66 0.60 -0.46", "force_constant_eV/Å²": 20.4, "own_wavenumber_cm⁻¹": 445, "quartiles_cm⁻¹": [230, 410, 540]}, {"axis": "0.75 0.57 -0.34", "force_constant_eV/Å²": 16.8, "own_wavenumber_cm⁻¹": 404, "quartiles_cm⁻¹": [310, 390, 440]}]}], "own_wavenumber_of_Si#1_along_its_stiffest_axis": {"by_method_cm⁻¹": {"r²SCAN": 516, "HSE06": 524, "PBEsol": 499, "RPBE": 498}, "methods'_range_as_%_of_their_mean": 5.2}, "bonds_by_method_Å": {"mean from Si#1 to O#2, O#3 and O#4": {"r²SCAN": 1.767, "HSE06": 1.759, "PBEsol": 1.785, "RPBE": 1.785}}, "host_crystal": {"primitive_cell_Å": ["0.0000 5.0301 0.0000", "0.0000 0.0000 5.0588", "5.2461 0.0000 0.0000"], "supercell_matrices": {"96 sites": [[0, 0, 2], [1, 2, 0], [-2, 0, 1]]}}, "run_times": ["r²SCAN relaxation, force constants and local modes, in VASP, in the small cell (95 atoms): 2,299 s on 32 vCPUs (AMD EPYC).", "HSE06 relaxation and displacements, in VASP, in the small cell (95 atoms): 10,999 s on 32 vCPUs (Intel Xeon).", "PBEsol relaxation and displacements, in VASP, in the small cell (95 atoms): 1,337 s on 32 vCPUs (Intel Xeon).", "RPBE relaxation and displacements, in VASP, in the small cell (95 atoms): 1,512 s on 32 vCPUs (Intel Xeon).", "r²SCAN single point at another spin, in VASP, in the small cell (95 atoms): 222 s on 32 vCPUs (Intel Xeon)."]}